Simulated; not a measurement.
{"series": "Diffusion of Zn in place of Ni, with one Ni vacancy, along grain boundaries of NiAl (CsCl type)", "what_changes": "the boundary", "about": "These values are gathered from the members' own records, and the series may have further members that aren't given here. A pair of members is compared in the methods that have both. The methods disagree on it if two put it in opposite orders, each by more than any stated margin, and it's otherwise too close to tell if one is within that margin. Signs are counted likewise. A percentage is null where the mean size is within the margin. Agreement between methods doesn't show that they're right.", "quantities": [{"quantity": "migration barrier in the easiest direction, in eV", "methods_and_checks": ["r²SCAN forms and saddles in the DFT code, from a learned potential's search, with the other methods as single points on those structures, scaled to their own lattices. They're at 0 K, with one defect in a small periodic cell. Each migration barrier counts from the lowest state in its own cell, so a boundary that binds the mover can have a higher one than the crystal and still carry more. A migration barrier leaves out the cost of forming the defect. Antisites weren't sought beside a guest, while one of the host's own defects stands for any small group that was found with that atom less or more. Too few measurements could be compared to pass or fail our migration barriers in conducting compounds. The mean error of r²SCAN was 1.56 eV for 3 loosely measured activation energies of guests in films of TiN (205% of their size, with all of ours too high). Such measurements disagree widely, and a film may have open gaps between its grains."], "members": [{"member": "Σ3 (112)[1-10] symmetric tilt boundary", "note": "For Zn in place of Ni, with one Ni vacancy, at the boundary: in this narrow cell it can travel through its periodic image, by a closed row of displaced atoms or by leaving a part of itself behind, which is no lone defect's route. Such forms, and the hops whose proposed paths do so, were set aside. For Zn in place of Ni, with one Ni vacancy, at the boundary: its route along [1-10] passes a form with an atom on another element's site, and such routes weren't sought systematically.", "r²SCAN": 2.41, "PBEsol": 2.34, "RPBE": 2.13}, {"member": "Σ3 (111)[1-10] symmetric tilt boundary", "note": "At the boundary a lone Ni vacancy's lowest route passes through antisites in r²SCAN. Those weren't sought systematically beside the guest, so the guest's barrier may be too high, and its values don't compare with that vacancy's.", "r²SCAN": 2.34, "PBEsol": 2.28, "RPBE": 2.06}, {"member": "Σ5 (310)[001] symmetric tilt boundary", "note": "At the boundary a lone Ni vacancy's lowest route passes through antisites in r²SCAN. Those weren't sought systematically beside the guest, so the guest's barrier may be too high, and its values don't compare with that vacancy's.", "r²SCAN": 1.47, "PBEsol": 1.46, "RPBE": 1.36}], "agreement": {"margin": 0.05, "all methods": {"on_each_member's_sign": {"agree": 3, "disagree": 0}, "on_each_pair's_order": {"agree": 3, "disagree": 0}}, "PBEsol against r²SCAN": {"on_each_member's_sign": {"agree": 3, "disagree": 0}, "on_each_pair's_order": {"agree": 3, "disagree": 0}, "mean_difference": -0.0467, "mean_absolute_difference_as_percent_of_the_mean_size": 2.3, "mean_absolute_difference_in_changes_between_members_as_percent_of_their_mean_size": 6.4}, "RPBE against r²SCAN": {"on_each_member's_sign": {"agree": 3, "disagree": 0}, "on_each_pair's_order": {"agree": 3, "disagree": 0}, "mean_difference": -0.223, "mean_absolute_difference_as_percent_of_the_mean_size": 10.8, "mean_absolute_difference_in_changes_between_members_as_percent_of_their_mean_size": 18.1}}}, {"quantity": "segregation energy of the lowest state, in eV (negative where it's bound)", "methods_and_checks": ["r²SCAN forms and saddles in the DFT code, from a learned potential's search, with the other methods as single points on those structures, scaled to their own lattices. They're at 0 K, with one defect in a small periodic cell. Each migration barrier counts from the lowest state in its own cell, so a boundary that binds the mover can have a higher one than the crystal and still carry more. A migration barrier leaves out the cost of forming the defect. Antisites weren't sought beside a guest, while one of the host's own defects stands for any small group that was found with that atom less or more. Too few measurements could be compared to pass or fail our migration barriers in conducting compounds. The mean error of r²SCAN was 1.56 eV for 3 loosely measured activation energies of guests in films of TiN (205% of their size, with all of ours too high). Such measurements disagree widely, and a film may have open gaps between its grains. "], "members": [{"member": "Σ3 (112)[1-10] symmetric tilt boundary", "note": "For Zn in place of Ni, with one Ni vacancy, at the boundary: in this narrow cell it can travel through its periodic image, by a closed row of displaced atoms or by leaving a part of itself behind, which is no lone defect's route. Such forms, and the hops whose proposed paths do so, were set aside. For Zn in place of Ni, with one Ni vacancy, at the boundary: its route along [1-10] passes a form with an atom on another element's site, and such routes weren't sought systematically.", "r²SCAN": -0.43, "PBEsol": -0.47, "RPBE": -0.47}, {"member": "Σ3 (111)[1-10] symmetric tilt boundary", "note": "At the boundary a lone Ni vacancy's lowest route passes through antisites in r²SCAN. Those weren't sought systematically beside the guest, so the guest's barrier may be too high, and its values don't compare with that vacancy's.", "r²SCAN": -0.71, "PBEsol": -0.68, "RPBE": -0.65}, {"member": "Σ5 (310)[001] symmetric tilt boundary", "note": "At the boundary a lone Ni vacancy's lowest route passes through antisites in r²SCAN. Those weren't sought systematically beside the guest, so the guest's barrier may be too high, and its values don't compare with that vacancy's.", "r²SCAN": -1.13, "PBEsol": -1.17, "RPBE": -1.12}], "agreement": {"margin": 0.05, "all methods": {"on_each_member's_sign": {"agree": 3, "disagree": 0}, "on_each_pair's_order": {"agree": 3, "disagree": 0}}, "PBEsol against r²SCAN": {"on_each_member's_sign": {"agree": 3, "disagree": 0}, "on_each_pair's_order": {"agree": 3, "disagree": 0}, "mean_difference": -0.0167, "mean_absolute_difference_as_percent_of_the_mean_size": 4.8, "mean_absolute_difference_in_changes_between_members_as_percent_of_their_mean_size": 10.0}, "RPBE against r²SCAN": {"on_each_member's_sign": {"agree": 3, "disagree": 0}, "on_each_pair's_order": {"agree": 3, "disagree": 0}, "mean_difference": 0.01, "mean_absolute_difference_as_percent_of_the_mean_size": 4.8, "mean_absolute_difference_in_changes_between_members_as_percent_of_their_mean_size": 14.3}}}, {"quantity": "migration barrier in the easiest direction less the perfect crystal's, in eV", "methods_and_checks": ["r²SCAN forms and saddles in the DFT code, from a learned potential's search, with the other methods as single points on those structures, scaled to their own lattices. They're at 0 K, with one defect in a small periodic cell. Each migration barrier counts from the lowest state in its own cell, so a boundary that binds the mover can have a higher one than the crystal and still carry more. A migration barrier leaves out the cost of forming the defect. Antisites weren't sought beside a guest, while one of the host's own defects stands for any small group that was found with that atom less or more. Too few measurements could be compared to pass or fail our migration barriers in conducting compounds. The mean error of r²SCAN was 1.56 eV for 3 loosely measured activation energies of guests in films of TiN (205% of their size, with all of ours too high). Such measurements disagree widely, and a film may have open gaps between its grains."], "members": [{"member": "Σ3 (112)[1-10] symmetric tilt boundary", "note": "For Zn in place of Ni, with one Ni vacancy, at the boundary: in this narrow cell it can travel through its periodic image, by a closed row of displaced atoms or by leaving a part of itself behind, which is no lone defect's route. Such forms, and the hops whose proposed paths do so, were set aside. For Zn in place of Ni, with one Ni vacancy, at the boundary: its route along [1-10] passes a form with an atom on another element's site, and such routes weren't sought systematically.", "r²SCAN": -0.42, "PBEsol": -0.34, "RPBE": -0.28}, {"member": "Σ3 (111)[1-10] symmetric tilt boundary", "note": "At the boundary a lone Ni vacancy's lowest route passes through antisites in r²SCAN. Those weren't sought systematically beside the guest, so the guest's barrier may be too high, and its values don't compare with that vacancy's.", "r²SCAN": -0.48, "PBEsol": -0.39, "RPBE": -0.36}, {"member": "Σ5 (310)[001] symmetric tilt boundary", "note": "At the boundary a lone Ni vacancy's lowest route passes through antisites in r²SCAN. Those weren't sought systematically beside the guest, so the guest's barrier may be too high, and its values don't compare with that vacancy's.", "r²SCAN": -1.36, "PBEsol": -1.21, "RPBE": -1.05}], "agreement": {"margin": 0.05, "all methods": {"on_each_member's_sign": {"agree": 3, "disagree": 0}, "on_each_pair's_order": {"agree": 2, "disagree": 0, "too_close_to_tell": 1}}, "PBEsol against r²SCAN": {"on_each_member's_sign": {"agree": 3, "disagree": 0}, "on_each_pair's_order": {"agree": 2, "disagree": 0, "too_close_to_tell": 1}, "mean_difference": 0.107, "mean_absolute_difference_as_percent_of_the_mean_size": 14.2, "mean_absolute_difference_in_changes_between_members_as_percent_of_their_mean_size": 7.4}, "RPBE against r²SCAN": {"on_each_member's_sign": {"agree": 3, "disagree": 0}, "on_each_pair's_order": {"agree": 3, "disagree": 0}, "mean_difference": 0.19, "mean_absolute_difference_as_percent_of_the_mean_size": 25.2, "mean_absolute_difference_in_changes_between_members_as_percent_of_their_mean_size": 20.2}}}, {"quantity": "activation energy of that mover's dilute flux in the easiest direction less the perfect crystal's, in eV (with the segregation energy counted)", "methods_and_checks": ["r²SCAN forms and saddles in the DFT code, from a learned potential's search, with the other methods as single points on those structures, scaled to their own lattices. They're at 0 K, with one defect in a small periodic cell. Each migration barrier counts from the lowest state in its own cell, so a boundary that binds the mover can have a higher one than the crystal and still carry more. A migration barrier leaves out the cost of forming the defect. Antisites weren't sought beside a guest, while one of the host's own defects stands for any small group that was found with that atom less or more. Too few measurements could be compared to pass or fail our migration barriers in conducting compounds. The mean error of r²SCAN was 1.56 eV for 3 loosely measured activation energies of guests in films of TiN (205% of their size, with all of ours too high). Such measurements disagree widely, and a film may have open gaps between its grains. "], "members": [{"member": "Σ3 (112)[1-10] symmetric tilt boundary", "note": "For Zn in place of Ni, with one Ni vacancy, at the boundary: in this narrow cell it can travel through its periodic image, by a closed row of displaced atoms or by leaving a part of itself behind, which is no lone defect's route. Such forms, and the hops whose proposed paths do so, were set aside. For Zn in place of Ni, with one Ni vacancy, at the boundary: its route along [1-10] passes a form with an atom on another element's site, and such routes weren't sought systematically.", "r²SCAN": -0.85, "PBEsol": -0.81, "RPBE": -0.75}, {"member": "Σ3 (111)[1-10] symmetric tilt boundary", "note": "At the boundary a lone Ni vacancy's lowest route passes through antisites in r²SCAN. Those weren't sought systematically beside the guest, so the guest's barrier may be too high, and its values don't compare with that vacancy's.", "r²SCAN": -1.2, "PBEsol": -1.07, "RPBE": -1.01}, {"member": "Σ5 (310)[001] symmetric tilt boundary", "note": "At the boundary a lone Ni vacancy's lowest route passes through antisites in r²SCAN. Those weren't sought systematically beside the guest, so the guest's barrier may be too high, and its values don't compare with that vacancy's.", "r²SCAN": -2.48, "PBEsol": -2.38, "RPBE": -2.17}], "agreement": {"margin": 0.05, "all methods": {"on_each_member's_sign": {"agree": 3, "disagree": 0}, "on_each_pair's_order": {"agree": 3, "disagree": 0}}, "PBEsol against r²SCAN": {"on_each_member's_sign": {"agree": 3, "disagree": 0}, "on_each_pair's_order": {"agree": 3, "disagree": 0}, "mean_difference": 0.09, "mean_absolute_difference_as_percent_of_the_mean_size": 6.0, "mean_absolute_difference_in_changes_between_members_as_percent_of_their_mean_size": 5.5}, "RPBE against r²SCAN": {"on_each_member's_sign": {"agree": 3, "disagree": 0}, "on_each_pair's_order": {"agree": 3, "disagree": 0}, "mean_difference": 0.2, "mean_absolute_difference_as_percent_of_the_mean_size": 13.2, "mean_absolute_difference_in_changes_between_members_as_percent_of_their_mean_size": 12.9}}}]}